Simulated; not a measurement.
{"series": "Adsorption of the compounds MCl5 on bare monoclinic ZrO₂(-111)", "what_changes": "the central atom M", "about": "These values are gathered from the members' own records, and the series may have further members that aren't given here. A pair of members is compared in the methods that have both. The methods disagree on it if two put it in opposite orders, each by more than any stated margin, and it's otherwise too close to tell if one is within that margin. Signs are counted likewise. A percentage is null where the mean size is within the margin. Agreement between methods doesn't show that they're right.", "quantities": [{"quantity": "adsorption energy, in eV", "methods_and_checks": ["Plane-wave PAW DFT, with one adsorbate in a periodic slab's cell. A learned potential proposed the poses, r²SCAN+rVV10 relaxed the best, and the other functionals took its lowest structure, which they relaxed again on metals and left as it was elsewhere, so another form may be lower in them. Each value is for the lowest structure found in which the adsorbate stays whole, counted from the clean slab and the free adsorbate, and is negative for binding. A member that reacted in every start, or in effect in its lowest structure, is missing. Reactions weren't searched for and no barrier was calculated, so a member with no remark on a lower product may be only metastable too. Members can also differ in their cell, as each one's coverage shows, and unlike surfaces in their slab's thickness and in how fully they're ended."], "members": [{"member": "NbCl5", "note": "0.8 per nm²; Nb bonded to the surface's O at 1.86 Å; its class is unchecked against measurements", "r²SCAN+rVV10": -3.36, "rev-vdW-DF2": -2.87, "RPBE-D3": -2.76, "HSE06-D3": -3.71, "ωB97M-V": -3.63}, {"member": "MoCl5", "note": "0.8 per nm²; Mo bonded to the surface's O at 1.79 Å; the search also met a lower product of a reaction, at -3.79 eV in r²SCAN+rVV10; its class is unchecked against measurements", "r²SCAN+rVV10": -3.54, "rev-vdW-DF2": -3.02, "RPBE-D3": -2.92, "HSE06-D3": -3.82, "ωB97M-V": -3.81}, {"member": "TaCl5", "note": "0.8 per nm²; Ta bonded to the surface's O at 1.88 Å; its class is unchecked against measurements", "r²SCAN+rVV10": -3.43, "rev-vdW-DF2": -2.93, "RPBE-D3": -2.68, "HSE06-D3": -3.78, "ωB97M-V": -3.69}, {"member": "WCl5", "note": "0.8 per nm²; W bonded to the surface's O at 1.81 Å; the search also met a lower product of a reaction, at -3.97 eV in r²SCAN+rVV10; its class is unchecked against measurements", "r²SCAN+rVV10": -3.68, "rev-vdW-DF2": -3.15, "RPBE-D3": -2.91, "HSE06-D3": -3.99, "ωB97M-V": -3.96}], "agreement": {"margin": 0.05, "all methods": {"on_each_member's_sign": {"agree": 4, "disagree": 0}, "on_each_pair's_order": {"agree": 3, "disagree": 1, "too_close_to_tell": 2}}, "rev-vdW-DF2 against r²SCAN+rVV10": {"on_each_member's_sign": {"agree": 4, "disagree": 0}, "on_each_pair's_order": {"agree": 6, "disagree": 0}, "mean_difference": 0.51, "mean_absolute_difference_as_percent_of_the_mean_size": 14.6, "mean_absolute_difference_in_changes_between_members_as_percent_of_their_mean_size": 13.1}, "RPBE-D3 against r²SCAN+rVV10": {"on_each_member's_sign": {"agree": 4, "disagree": 0}, "on_each_pair's_order": {"agree": 4, "disagree": 1, "too_close_to_tell": 1}, "mean_difference": 0.685, "mean_absolute_difference_as_percent_of_the_mean_size": 19.6, "mean_absolute_difference_in_changes_between_members_as_percent_of_their_mean_size": 59.8}, "HSE06-D3 against r²SCAN+rVV10": {"on_each_member's_sign": {"agree": 4, "disagree": 0}, "on_each_pair's_order": {"agree": 5, "disagree": 0, "too_close_to_tell": 1}, "mean_difference": -0.322, "mean_absolute_difference_as_percent_of_the_mean_size": 9.2, "mean_absolute_difference_in_changes_between_members_as_percent_of_their_mean_size": 23.4}, "ωB97M-V against r²SCAN+rVV10": {"on_each_member's_sign": {"agree": 4, "disagree": 0}, "on_each_pair's_order": {"agree": 6, "disagree": 0}, "mean_difference": -0.27, "mean_absolute_difference_as_percent_of_the_mean_size": 7.7, "mean_absolute_difference_in_changes_between_members_as_percent_of_their_mean_size": 5.6}}}]}